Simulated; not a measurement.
{"subject": "Segregation of Sn to the Σ5 (210)[001] symmetric tilt boundary of Mo (bcc)", "series": ["Guests at the Σ5 (210)[001] symmetric tilt boundary of Mo (bcc), in which the guest changes", "Sn at the grain boundaries of Mo (bcc), in which the boundary changes", "Sn at the Σ5 (210)[001] symmetric tilt boundary of bcc metals, in which the host changes"], "method": "Plane-wave PAW r²SCAN, at a cutoff of 450 eV, with no spin–orbit coupling, zero-point energy or entropy. The periodic cell has 146 sites and one guest for every 0.89 nm² of the boundary, 7.0 Å from its images. Its size is fixed, and its second boundary, whose atoms are held, is 13.1 Å away. The learned potential PET-MAD proposed forms at the boundary from 38 starts. r²SCAN relaxed 7 of those forms, mostly the likeliest to be lowest. The perfect crystal, in a cell of 128 sites, was searched likewise. The starts had the guest both on sites and in holes, and an atom that it replaces goes to the perfect crystal. A guest beside a vacancy wasn't tried, and a large one may lie lower there. Relaxations ran to 0.015 eV/Å, looser than the program's default, on 4 k-points with a Gaussian smearing of 0.25 eV. Each energy is a single point on 24 k-points, at a smearing of 0.15 eV, with a search for lower electronic states, extrapolated to no smearing. In those the program solves a few k-points and interpolates to the rest, which isn't its default, and the search's trials take a coarser mesh. The other cells' meshes are about as dense. The other methods are such single points on r²SCAN's lowest structures, scaled to their own volume of Mo: PBEsol (300 eV, lengths × 0.9932) and RPBE (300 eV, lengths × 1.008). Neighbours are an element's atoms up to 1.25 times as far as its nearest. A segregation energy is a form's energy less that of the guest's lowest form in the perfect crystal, so a negative one means that the boundary binds it. Whether the guest would dissolve or precipitate isn't tested.", "known_errors": "In our tests on 14 cases in metals, twice the area moved the lowest segregation energy by 0.04 eV on average (6% of the mean size, and at most 0.20 eV), and the change in the work of separation by 0.05 eV on average (5% of the mean size, and at most 0.39 eV). Harder searches on other potentials found a form over 0.05 eV lower, in the bulk or at the boundary, in none of 40 random cases, and on the faces in 1 of 40.", "lab_check": "This sort missed its lab check, of segregation energies in metals. Differences between guests' enthalpies in one metal were off by 0.43 eV, or 139% of their measured size. The median of three of our higher-energy boundaries stood for a polycrystal. Ours is the lowest site's energy at 0 K, while a measurement is made hot, and averages over many sites.", "clean_boundary": {"method": "r²SCAN", "crystal": "bcc", "sigma": 5, "disorientation_deg": 36.87, "energy_J_m2": 2.16, "excess_volume_A": 0.24, "work_of_separation_J_m2": 4.6, "roomiest_hole_radius_A": 2.07, "roomiest_hole_radius_in_the_bulk_A": 1.76, "repeat_in_coincidence_cells": 4, "found_by": "A search of 8,089 trials on interatomic potentials, ranked by the learned PET-MAD, varied the grains' slide, the boundary's number of atoms and its repeat, at the crystal's composition. r²SCAN relaxed the lowest candidates, and this is the lowest of those that ended soundly, or the simplest that ties with it. Another form lies within 3% of its energy."}, "in_the_perfect_crystal": [{"form": "in place of Mo", "r²SCAN": {"site_without_the_guest": {"neighbours": "14 Mo at a mean 2.91 Å", "Voronoi_volume_A3": 15.6}, "guest_to_neighbours_A": {"Mo": [2.8, 2.8, 2.8, 2.8, 2.8, 2.8, 2.8, 2.8, 3.14, 3.14, 3.14, 3.14, 3.14, 3.14]}, "guest_Voronoi_volume_A3": 16.5, "largest_move_of_the_host_A": 0.07, "guest_Bader_charge_e": -0.22}}], "at_the_boundary": [{"form": "in place of Mo, 1.4 Å from the plane (the roomiest site)", "such_places_per_nm2": 2.25, "r²SCAN": {"site_without_the_guest": {"neighbours": "15 Mo at a mean 3.06 Å", "Voronoi_volume_A3": 18.1}, "guest_to_neighbours_A": {"Mo": [2.88, 2.88, 2.9, 2.94, 2.98, 3.09, 3.09, 3.1, 3.14, 3.14, 3.15, 3.16, 3.19, 3.51, 3.52]}, "guest_Voronoi_volume_A3": 19.3, "largest_move_of_the_host_A": 0.13, "guest_Bader_charge_e": -0.24, "segregation_energy_eV": -0.92}}, {"form": "in place of Mo, 1.4 Å from the plane", "such_places_per_nm2": 2.25, "r²SCAN": {"site_without_the_guest": {"neighbours": "14 Mo at a mean 3.03 Å", "Voronoi_volume_A3": 17.8}, "guest_off_that_site_A": 0.31, "guest_to_neighbours_A": {"Mo": [2.88, 2.88, 2.91, 2.93, 3.0, 3.06, 3.1, 3.11, 3.13, 3.13, 3.15, 3.17, 3.18, 3.51, 3.52]}, "guest_Voronoi_volume_A3": 19.3, "largest_move_of_the_host_A": 0.51, "guest_Bader_charge_e": -0.24, "segregation_energy_eV": -0.88}}, {"form": "in place of Mo, 1.5 Å from the plane", "such_places_per_nm2": 2.25, "r²SCAN": {"site_without_the_guest": {"neighbours": "14 Mo at a mean 3.02 Å", "Voronoi_volume_A3": 17.6}, "guest_off_that_site_A": 0.35, "guest_to_neighbours_A": {"Mo": [2.87, 2.87, 2.89, 2.95, 2.96, 3.08, 3.09, 3.11, 3.15, 3.15, 3.15, 3.16, 3.19, 3.5, 3.53]}, "guest_Voronoi_volume_A3": 19.2, "largest_move_of_the_host_A": 0.77, "guest_Bader_charge_e": -0.24, "segregation_energy_eV": -0.85}}, {"form": "in place of Mo, 1.5 Å from the plane", "such_places_per_nm2": 2.25, "r²SCAN": {"site_without_the_guest": {"neighbours": "14 Mo at a mean 3.01 Å", "Voronoi_volume_A3": 17.5}, "guest_off_that_site_A": 0.38, "guest_to_neighbours_A": {"Mo": [2.87, 2.88, 2.91, 2.94, 2.97, 3.09, 3.09, 3.11, 3.14, 3.14, 3.15, 3.17, 3.18, 3.51, 3.54]}, "guest_Voronoi_volume_A3": 19.3, "largest_move_of_the_host_A": 1.17, "guest_Bader_charge_e": -0.24, "segregation_energy_eV": -0.83}}, {"form": "in place of Mo, on the plane", "such_places_per_nm2": 2.25, "r²SCAN": {"site_without_the_guest": {"neighbours": "9 Mo at a mean 2.75 Å", "Voronoi_volume_A3": 16.4}, "guest_off_that_site_A": 0.37, "guest_to_neighbours_A": {"Mo": [2.65, 2.69, 2.7, 2.72, 2.76, 2.8, 2.87, 2.89, 3.0, 3.28]}, "guest_Voronoi_volume_A3": 17.2, "largest_move_of_the_host_A": 0.47, "guest_Bader_charge_e": -0.26, "segregation_energy_eV": -0.37}}, {"form": "in place of Mo, 0.3 Å from the plane", "such_places_per_nm2": 2.25, "r²SCAN": {"site_without_the_guest": {"neighbours": "9 Mo at a mean 2.73 Å", "Voronoi_volume_A3": 15.8}, "guest_to_neighbours_A": {"Mo": [2.64, 2.69, 2.7, 2.72, 2.76, 2.8, 2.87, 2.89, 2.99, 3.27]}, "guest_Voronoi_volume_A3": 17.2, "largest_move_of_the_host_A": 0.14, "guest_Bader_charge_e": -0.27, "segregation_energy_eV": -0.37}}, {"form": "in place of Mo, 2.5 Å from the plane (the tightest site)", "such_places_per_nm2": 2.25, "r²SCAN": {"site_without_the_guest": {"neighbours": "13 Mo at a mean 2.85 Å", "Voronoi_volume_A3": 15.2}, "guest_to_neighbours_A": {"Mo": [2.7, 2.71, 2.72, 2.73, 2.82, 2.82, 2.87, 2.87, 2.96, 3.09, 3.09, 3.14, 3.2]}, "guest_Voronoi_volume_A3": 16.3, "largest_move_of_the_host_A": 0.14, "guest_Bader_charge_e": -0.26, "segregation_energy_eV": -0.11}}], "lowest_form": {"segregation_energy_eV": {"r²SCAN": -0.92, "PBEsol": -0.86, "RPBE": -0.88}, "agreement": "The methods agree on the sign. In r²SCAN, PBEsol and RPBE the boundary binds the guest. They span 0.06 eV, or 7% of the largest."}, "cohesion": {"method": "The cell is parted at the weakest cut that was found for the clean boundary (others may be as weak) by 13 Å of vacuum, with a dipole correction, and relaxed. The change in the work of separation is the guest's energy on the faces less that in its lowest form at the boundary (Rice and Wang's measure), so a positive one strengthens it and a negative one embrittles it. This is ideal brittle parting, with no plasticity, and it matters only as far as the guest gathers there. r²SCAN relaxed 6 of the potential's forms on the faces. Some places that would also draw an added Mo atom out of the perfect crystal aren't counted for an added guest.", "lab_check": "This sort passed its lab check, of the sign of a guest's effect on cohesion in metals. Most of those measurements are loose, and the size of the change is unchecked.", "with_the_guest_in_its_lowest_form_on_or_just_under_either_face": {"form": "in place of Mo, 0.4 Å beyond the outermost plane of a face", "r²SCAN": {"site_without_the_guest": {"neighbours": "5 Mo at a mean 2.64 Å"}, "guest_off_that_site_A": 0.41, "guest_to_neighbours_A": {"Mo": [2.83, 2.86, 2.92, 2.93, 3.11, 3.13, 3.27]}, "largest_move_of_the_host_A": 0.1, "guest_Bader_charge_e": -0.31, "change_in_work_function_eV": 0.15, "segregation_energy_eV": -2.96}, "change_in_work_of_separation_eV_per_guest": {"r²SCAN": -2.04, "PBEsol": -2.06, "RPBE": -1.97}, "at_this_coverage": {"r²SCAN": {"J_m2": -0.37, "percent_of_the_clean_work": -8.0}}, "agreement": "The methods agree on the sign. In r²SCAN, PBEsol and RPBE it lowers the work of separation of the boundary. They span 0.09 eV, or 4% of the largest."}, "with_the_guest_left_where_that_cut_finds_it": {"form": "in place of Mo, 0.8 Å beneath the outermost plane of a face, though open to the vacuum", "r²SCAN": {"site_without_the_guest": {"neighbours": "10 Mo at a mean 2.86 Å"}, "guest_off_that_site_A": 0.51, "guest_to_neighbours_A": {"Mo": [2.84, 2.84, 2.87, 2.87, 3.1, 3.1, 3.11, 3.12, 3.42, 3.47]}, "largest_move_of_the_host_A": 0.13, "guest_Bader_charge_e": -0.28, "change_in_work_function_eV": -0.07, "segregation_energy_eV": -2.36}, "change_in_work_of_separation_eV_per_guest": {"r²SCAN": -1.44, "PBEsol": -1.45, "RPBE": -1.4}, "at_this_coverage": {"r²SCAN": {"J_m2": -0.26, "percent_of_the_clean_work": -5.6}}, "agreement": "The methods agree on the sign. In r²SCAN, PBEsol and RPBE it lowers the work of this parting, which isn't the easiest. They span 0.05 eV, or 3% of the largest."}}, "structure": {"about": "The lowest form at the boundary, relaxed in r²SCAN, in Å, from the guest outwards. The boundary is normal to z.", "cell": [[12.603, 0.0, 0.0], [0.0, 7.045, 0.0], [0.0, 0.0, 26.192]], "atoms": "Sn 0.00 0.00 0.00; Mo 1.65 2.36 0.10; Mo -1.62 2.38 0.12; Mo -1.64 -2.06 -1.22; Mo 1.70 -2.04 -1.27; Mo 1.24 -2.38 1.30; Mo -1.40 -2.36 1.41; Mo -3.08 0.07 -0.32; Mo -1.57 0.79 -2.56; Mo 1.61 0.79 -2.57; Mo 3.12 0.08 -0.35; Mo -0.01 2.26 2.19; Mo 1.62 0.11 2.71; Mo -1.65 0.13 2.73; Mo 0.02 2.93 -1.93; Mo 0.02 -1.28 -3.28; Mo -0.02 -1.95 3.62; Mo 3.12 2.27 2.18; Mo -3.13 2.29 2.18; Mo 3.72 -2.36 1.04; Mo -3.88 -2.30 1.11; Mo -3.16 2.92 -1.94; Mo -3.13 -1.29 -3.32; Mo 3.20 2.92 -1.95; Mo 3.17 -1.29 -3.34; Mo 0.02 1.52 -4.70; Mo -0.02 0.82 4.90; Mo 3.10 -1.99 3.53; Mo -3.14 -1.98 3.58; Mo 4.76 2.23 0.07; Mo -4.74 2.26 0.08; Mo -4.73 -1.99 -1.34; Mo 4.76 -1.98 -1.35; Mo 1.54 2.94 4.21; Mo 4.75 0.02 2.53; Mo -1.57 2.95 4.23; Mo -4.78 0.04 2.55; Mo -4.71 0.79 -2.60; Mo 4.75 0.79 -2.62; Mo -1.55 -3.43 -4.01; Mo 1.60 -3.43 -4.03; Mo -1.55 -0.60 -5.40; Mo 1.60 -0.60 -5.41; Mo 3.13 0.80 4.84; Mo -3.13 1.51 -4.70; Mo -3.17 0.81 4.86; Mo 3.17 1.51 -4.72; Mo 1.56 -1.28 5.60; Mo -1.59 -1.28 5.61; Mo -6.27 0.11 -0.39; Mo 0.02 -2.70 -6.11; Mo 6.25 -2.37 0.81; Mo 4.70 2.93 4.16; Mo -4.73 2.93 4.17; Mo 6.30 2.30 2.14; Mo -4.70 -3.43 -4.06; Mo 4.75 -3.43 -4.08; Mo -0.02 -3.41 6.34; Mo -6.29 2.92 -1.98; Mo -4.70 -0.60 -5.44; Mo -6.28 -1.29 -3.35; Mo 4.75 -0.60 -5.47; Mo -1.55 2.24 -6.78; Mo 1.56 1.52 6.99; Mo 1.60 2.23 -6.80; Mo -1.59 1.52 7.00; Mo 4.72 -1.28 5.54; Mo -3.13 -2.71 -6.13; Mo -4.75 -1.28 5.56; Mo 6.29 -2.01 3.39; Mo 3.17 -2.71 -6.15; Mo 0.02 0.10 -7.51; Mo -0.02 -0.58 7.73; Mo 3.14 -3.42 6.28; Mo -3.17 -3.41 6.30; Mo 6.28 0.79 4.79; Mo -6.28 1.51 -4.75; Mo -3.13 0.10 -7.52; Mo 3.18 0.09 -7.54; Mo 3.13 -0.59 7.67; Mo -3.17 -0.58 7.69; Mo 4.71 1.52 6.95; Mo -4.74 1.53 6.96; Mo -4.71 2.23 -6.84; Mo -1.55 -1.99 -8.23; Mo 1.60 -1.99 -8.25; Mo 4.75 2.23 -6.87; Mo 1.56 -2.70 8.41; Mo -1.59 -2.70 8.42; Mo -6.28 -2.70 -6.16; Mo 0.01 2.93 -8.88; Mo -0.02 2.24 9.12; Mo 6.29 -3.42 6.24; Mo -1.55 0.79 -9.49; Mo 1.58 0.80 -9.52; Mo -4.70 -1.98 -8.28; Mo 4.75 -1.98 -8.31; Mo -6.28 0.10 -7.57; Mo 3.13 2.24 9.06; Mo -3.11 2.94 -8.90; Mo -3.17 2.24 9.09; Mo 6.29 -0.59 7.64; Mo 3.16 2.93 -8.93; Mo 1.55 0.10 9.81; Mo -1.59 0.11 9.83; Mo 4.71 -2.69 8.36; Mo -4.74 -2.69 8.38; Mo 0.04 -1.29 -10.46; Mo -4.66 0.81 -9.61; Mo -0.02 -1.97 10.57; Mo 4.74 0.82 -9.70; Mo 4.71 0.10 9.76; Mo -4.74 0.11 9.78; Mo -3.16 -1.26 -10.49; Mo 3.21 -1.24 -10.53; Mo 3.14 -1.98 10.50; Mo -3.17 -1.97 10.53; Mo 6.29 2.25 9.03; Mo -6.27 2.93 -8.94; Mo -1.55 -3.42 -10.92; Mo 1.56 -3.46 -10.93; Mo 1.58 2.94 11.18; Mo -1.60 2.93 11.20; Mo -0.12 1.17 -11.68; Mo -0.01 0.83 11.95; Mo -2.68 1.17 -11.84; Mo 3.16 0.80 11.77; Mo 2.37 1.08 -11.97; Mo -3.22 0.82 11.85; Mo 6.30 -1.20 -10.56; Mo 6.29 -1.98 10.48; Mo -4.68 -3.46 -10.94; Mo 4.73 -3.49 -10.96; Mo 4.73 2.94 11.14; Mo -4.76 2.94 11.16; Mo 1.53 -1.24 12.79; Mo -1.56 -1.20 12.82; Mo -5.18 1.17 -12.10; Mo 4.86 1.17 -12.26; Mo 6.28 0.79 11.74; Mo 0.01 -3.49 -12.98; Mo 4.69 -1.29 12.72; Mo -4.71 -1.26 12.75; Mo -3.19 -3.46 -13.00; Mo 3.18 -3.46 -13.01; Mo 6.28 -3.42 -13.01"}, "run_times": ["relaxations with the learned potential PET-MAD, which propose the guest's sites, 3 runs (128 to 146 atoms): 94 to 157 s each on 16 vCPUs (AMD EPYC).", "r²SCAN relaxation, 17 runs (128 to 146 atoms): 177 to 2,138 s each on 8 vCPUs (AMD EPYC, Intel Xeon).", "r²SCAN single point, with a search for lower electronic states, in the DFT code, 8 runs (128 to 146 atoms): 340 to 2,605 s each on 16 vCPUs (AMD EPYC, Intel Xeon).", "r²SCAN single point, with a search for lower electronic states, in the DFT code, 5 runs (128 to 147 atoms): 39 to 79 s each on one H100.", "PBEsol stresses of the perfect crystal, for its lattice, in the DFT code (1 atoms): 5 s on 16 vCPUs (AMD EPYC).", "PBEsol single point, with a search for lower electronic states, in the DFT code, 3 runs (128 to 146 atoms): 21 to 32 s each on one H200.", "PBEsol single point, with a search for lower electronic states, in the DFT code (128 atoms): 144 s on 16 vCPUs (AMD EPYC).", "RPBE stresses of the perfect crystal, for its lattice, in the DFT code (1 atoms): 4 s on 16 vCPUs (AMD EPYC).", "RPBE single point, with a search for lower electronic states, in the DFT code, 3 runs (128 to 146 atoms): 15 to 26 s each on one H200.", "RPBE single point, with a search for lower electronic states, in the DFT code (128 atoms): 100 s on 16 vCPUs (AMD EPYC).", "r²SCAN single point, with a search for lower electronic states, in the DFT code (146 atoms): 43 s on one H200.", "PBEsol single point, with a search for lower electronic states, in the DFT code, 3 runs (146 atoms): 22 to 49 s each on one H100.", "RPBE single point, with a search for lower electronic states, in the DFT code, 3 runs (146 atoms): 20 to 32 s each on one H100.", "r²SCAN relaxation (146 atoms): 13 s on one H200.", "r²SCAN relaxation, 7 runs (146 to 147 atoms): 16 to 24 s each on one H100."]}